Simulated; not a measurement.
{"formula": "YAsO", "space_group": "Imm2", "property": "orbital make-up of the electronic states", "method": {"name": "r²SCAN, with Löwdin's projections of the states", "program": "our DFT code", "known_error": "In our tests on 61 crystals, our DFT code and VASP agreed within 0.05 eV on a centre and 1 point on a share nine times in ten, but another choice of orbitals often changes a share by 10 to 60% of itself, and typically moves a centre by 0.1 eV, or by 0.3 for an early metal's d and 0.7 for a metal's p."}, "notes": ["Our DFT code projects the states on free atoms' orbitals, made orthogonal by Löwdin's method, and our own script averages over energy, so counts and shares are approximate.", "A shell's centre is the mean energy of the middle 80% of its filled states, over all its element's atoms, and its marks are the means around their 10% and 90% points. Its count includes its share of the bonds, so a formally empty shell has one too.", "What a shell has below the lowest energy that is counted, as in the 2s bands of N, O and F, is left out, so its count can be short.", "Energies are from the Fermi level, and states are counted down to −12 eV, or −17 for As 4s. A shell may have gaps between its marks, so its centre is a mean and needn't be a level. Weight in a distant band can pull a mark far out, and the centre too.", "Densities of states are of both spins, and are converged to about 5%, except beside narrow peaks and in dips. Those at the Fermi level are averaged over about 0.1 eV, so beside a steep edge they take in its tail.", "The rest of the states lies in shells that aren't named, such as most elements' outer s, or in no orbital, as between the atoms. Most metals' empty p shells aren't projected on, so their neighbours' counts and shares take in part of that weight.", "The d shell of Y is wide enough to take in part of the neighbours' states, so its weight in the filled states and at the Fermi level can be too high."], "structure": {"cell": {"a": 3.938, "b": 14.19, "c": 3.96}, "sites": [["Y", "4d", 0, 0.174, 0], ["As", "2a", 0, 0, 0.4982], ["As", "2b", 0, 0.5, 0.4138], ["O", "4d", 0, 0.2494, 0.5005]], "relaxed_in": "r²SCAN", "starting_structure": "a guess, made by putting other elements into another crystal's structure, and relaxing or resizing it with learned potentials"}, "values": {"filled_shells": {"Y 4d": {"electrons_per_atom": 1.3, "centre_eV": -4.89, "lower_mark_eV": -6.8, "upper_mark_eV": -2.0}, "As 4s": {"electrons_per_atom": 1.7, "centre_eV": -11.19, "lower_mark_eV": -13.7, "upper_mark_eV": -5.8}, "As 4p": {"electrons_per_atom": 3.4, "centre_eV": -3.38, "lower_mark_eV": -6.4, "upper_mark_eV": -1.3}, "O 2p": {"electrons_per_atom": 4.9, "centre_eV": -4.99, "lower_mark_eV": -6.0, "upper_mark_eV": -3.7}}, "states_at_the_fermi_level_per_eV_per_atom": 0.12, "mean_states_per_eV_per_atom_in_ranges_from_the_fermi_level": {"−1.5 to 0 eV": 0.12, "−0.3 to 0 eV": 0.11, "0 to 0.3 eV": 0.14, "0 to 1.5 eV": 0.15}, "shares_at_the_fermi_level_percent": {"As 4p": 73, "Y 4d": 12, "As 4s": 8, "O 2p": 3, "the rest": 4}, "states_at_the_fermi_level_per_eV_per_atom_of_its_element": {"Y 4d": 0.045, "As 4s": 0.031, "As 4p": 0.27, "O 2p": 0.011}}, "ground_state": {"method": "r²SCAN", "program": "our DFT code", "energy_above_hull_meV_per_atom": 8, "magnetic_order": "none"}, "notes_on_the_results": {"notes": ["Within 1.5 eV of the Fermi level the density of states, per eV and atom and averaged over about 0.1 eV, is highest (0.29) at the upper end of that range. Within 1.5 eV of the Fermi level it is lowest (0.073) at −0.55 eV."]}, "run_times": {"this_property": ["Our DFT code, r²SCAN single point with density of states (6 atoms, 9×9×9 k-mesh, 17×17×17 k-mesh for the density of states): 32 s on 16 vCPUs (AMD EPYC)."]}}